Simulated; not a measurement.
{"material": "Pm-3m TmIn₃(100) on Pa-3 ZnSe₂(100)", "family": "metals on semiconductors and insulators", "design": {"substrate": "ZnSe2", "film": "TmIn3", "fit": 1}, "method": "One abrupt interface between two stoichiometric slabs in vacuum, at 0 K, with the film strained to the substrate. Indices are on the axes of each space group's standard setting. Each crystal was relaxed beforehand in r²SCAN+rVV10 in VASP. The learned potential PET-MAD ranked its faces and endings, and with D3 chose the arrangement, and but for magnetic metals and some other magnets set the film's thinning and inner displacements and each slab's far face, which DFT holds as they are. r²SCAN+rVV10 in our DFT code (PAW, 480 eV, dipole correction) relaxed up to 6 Å on each side of the interface, and the same atoms of each slab alone, for up to three pairs of endings. The values are those of the pair with the highest work of separation less the cost of its two cuts, which is the potential's less what the bare slabs gain in DFT. Band edges are those of the unstrained bulk crystals in HSE06, plus any spin–orbit shift from r²SCAN in VASP, lined up by the atoms' potentials in each slab's middle, and followed to the interface along any field there.", "check_against_measurements": {"summary": "The barriers were compared with published measurements on 249 pairs, whatever face was measured and with a pair's two barriers related by its measured gap, and were 0.45 eV off for electrons and 0.53 for holes (root mean square), with the largest misses on wide gaps. Their differences between two substrates under one metal beat predicting none, though for electrons only narrowly without the gaps of over 5 eV, but those between two metals on one substrate didn't: they were 0.44 eV off against 0.38, though 70% of those measured at 0.2 eV or more had the right sign. The works were compared with those of 62 pairs, mostly from liquid drops on ceramics or glass and then raised by 28% (the median by which the solid metals' calculated surface energies exceed their liquids' measured surface tensions), and were 0.76 J/m² too high on average, most of all on nitrides, SiC and diamond, and their differences were worse than predicting none (1.04 against 0.54 J/m²). The dipole is unchecked. Where two metals' barriers were calculated to differ by 0.65 eV or more, the measured difference was typically a third of that, so a ranking of metals is the calculation's, and may not hold in real contacts. The 25 electron barriers that were calculated at 0.6 eV or less, with 1.5 eV or more for holes, were 0.5 eV too low on average. About a fifth of the library was added after this comparison: most of its magnets, ordered alloys and semimetals, every crystal of over 24 atoms, and those with Pr, Nd or a noble gas. Eleven electron barriers with those metals, seven of them Cr's, were then 0.77 eV off, or 0.43 without Cr on BN, which was 2.2 eV too low. Three more were stopped unfinished.", "properties": {"electron barrier": {"bar": "missed, with an error in a change of substrate of 0.63 eV, against a bar of 0.40 and 1.31 for predicting no change", "least_change_taken_as_resolved": "0.65 eV"}, "hole barrier": {"bar": "missed, with an error in a change of substrate of 0.80 eV, against a bar of 0.40 and 1.71 for predicting no change", "least_change_taken_as_resolved": "0.8 eV"}}, "failed": {"a barrier's change between two metals on one substrate": "an error of 0.44 eV, against a bar of 0.40 and 0.38 for predicting no change", "work of separation": "an error in a change of 1.04 J/m², against a bar of 0.45 and 0.54 for predicting no change"}}, "known_limit": "Against measurements of liquid metals on crystals with a gap, this method's works of separation did worse than predicting no change. They are those of ideal, clean faces, and can be many times the measured ones, above all on diamond, SiC and nitrides. Where our DFT code holds a lanthanide's 4f shell in the core, it uses pslibrary's PAW files with an added f projector. That projector was set by agreement with VASP, so a repeat in VASP isn't wholly independent.", "warnings": ["The 4f electrons of Tm are held in the core, as for a trivalent atom, by pslibrary's PAW files with an added f projector that was set by agreement with VASP.", "Nothing tests how far the two crystals would react in time, or whether this interface could be grown. Other faces, endings or oxygen contents can give very different values."], "caution": "Some of these results are doubtful; see the notes after them.", "substrate": {"formula": "ZnSe2", "space_group": "Pa-3", "lattice_lengths_A": [6.28, 6.28, 6.28], "face": "(100)", "cells_in_the_ending": 1, "outer_planes_before_relaxing": "Se₂, Zn₂ at 0.7 Å, Se₂ at 1.4 Å", "on_the_relaxed_bare_face": "each element's outermost atom lies at a depth of 0.0 Å for Se and 1.0 Å for Zn", "hse06_gap_eV": 1.65, "r2scan_rvv10_gap_without_spin_orbit_coupling_eV": 1.12, "spin_orbit_coupling_included": true, "bare_ionisation_energy_eV": 5.35, "bare_electron_affinity_eV": 3.7}, "film": {"formula": "TmIn3", "space_group": "Pm-3m", "lattice_lengths_A": [4.554, 4.554, 4.554], "face": "(100)", "cells_in_the_ending": 1, "outer_planes_before_relaxing": "TmIn, In₂ at 2.3 Å", "on_the_relaxed_bare_face": "each element's outermost atom lies at a depth of 0.0 Å for In and 0.2 Å for Tm", "note": "The lattice lengths are the unstrained crystal's, and the bare levels the strained film's.", "bare_work_function_eV": 3.55}, "fit": "2 cells of TmIn₃(100) on 1 of ZnSe₂(100), with [01-1] along [010], in 39.4 Å² and 72 atoms; the film is strained by −2.5% and −2.5% in the plane and +2.6% along its normal", "values": {"electron_barrier_eV": 0.93, "hole_barrier_eV": 0.72, "work_of_separation_J_per_m2": 2.21, "shortest_distance_across_A": 2.67, "interface_dipole_eV": -1.08}, "standard_errors": {}, "definitions": {"electron_barrier_eV": "The substrate's conduction edge less the Fermi level.", "hole_barrier_eV": "The Fermi level less the substrate's valence edge.", "work_of_separation_J_per_m2": "The energy to part the interface into two relaxed slabs, with the film still strained.", "shortest_distance_across_A": "The shortest distance between an atom of the substrate and one of the film.", "interface_dipole_eV": "How far joining raises the film's levels against the substrate's, from where a common vacuum level puts them."}, "search": ["the learned potential PET-MAD, with D3's dispersion, relaxed 32 placings of 2 pairs of endings, and has a work of separation of 2.24 J/m² for this one", "ZnSe₂ ends, before relaxing and in one cell of its face, in Se₂, Zn₂ at 0.7 Å, Se₂ at 1.4 Å", "TmIn₃ ends, before relaxing and in one cell of its face, in TmIn, In₂ at 2.3 Å", "the potential has no spin, and was given Y in place of Tm"], "other_endings": ["in the same DFT with TmIn₃ ending in In₂, TmIn at 2.3 Å, which ranks 1.31 J/m² behind: electron barrier 1.46 eV, hole barrier 0.19 eV, dipole −0.92 eV and work of separation 0.91 J/m², with a bare work function of 4.24 eV for TmIn₃ and In–Se nearest across (its joined cell's furthest atom, of Se, moved 2.38 Å; less sure, for charge in r²SCAN's own bands, a rearranged joined cell and the start of a reaction or of mixing)"], "bonding": "shortest distance across 2.67 Å (Tm–Se, the film's atom first); contacts within 1.17 times their covalent radii and 0.7 Å of both atoms' shortest: Tm–Se 12.7 per nm² at 2.67–2.91 Å, In–Se 5.1 per nm² at 2.71–2.80 Å", "structure": {"cell_A": [[6.28, 0.0, 0.0], [0.0, 6.28, 0.0], [0.0, 0.0, 51.84]], "symbols": "Se Se Zn Zn Se Se Se Se Zn Zn Se Se Se Se Zn Zn Se Se Se Se Zn Zn Se Se Se Se Zn Zn Se Se Se Se Zn Zn Se Se Se Se Zn Zn Se Se Se Se Zn Zn Se Se In In Tm In In In Tm In In In Tm In In In Tm In In In Tm In In In Tm In", "substrate_atoms": 48, "positions_from_the_learned_potential_A": [[3.84, 3.96, 6.72], [5.58, 0.82, 6.73], [6.07, 3.19, 7.69], [3.36, 0.04, 7.69], [2.44, 2.52, 8.01], [0.7, 5.67, 8.01], [3.85, 5.58, 10.0], [5.58, 2.44, 10.0], [0.07, 6.25, 10.52], [3.08, 3.11, 10.52], [2.45, 0.69, 11.3], [0.69, 3.83, 11.31], [3.82, 3.82, 13.06], [5.6, 0.68, 13.06], [0.0, 3.14, 13.74], [3.14, 0.0, 13.74], [2.46, 2.46, 14.43], [0.68, 5.6, 14.43], [3.82, 5.6, 16.2], [5.6, 2.46, 16.2], [0.0, 0.0, 16.88], [3.14, 3.14, 16.88], [2.46, 0.68, 17.57], [0.68, 3.82, 17.57], [3.82, 3.82, 19.34], [5.6, 0.68, 19.34], [0.0, 3.14, 20.02], [3.14, 0.0, 20.02], [2.46, 2.46, 20.71], [0.68, 5.6, 20.71], [3.82, 5.6, 22.48], [5.6, 2.46, 22.48], [0.0, 0.0, 23.16], [3.14, 3.14, 23.16], [2.46, 0.68, 23.85], [0.68, 3.82, 23.85], [3.86, 3.83, 25.6], [5.6, 0.7, 25.58], [6.21, 3.12, 26.46], [3.17, 0.03, 26.25], [2.5, 2.48, 26.97], [0.7, 5.62, 26.95], [3.59, 5.71, 28.84], [5.97, 2.68, 28.93], [5.87, 0.32, 28.9], [3.67, 3.25, 29.02], [2.57, 2.53, 31.11], [0.46, 5.69, 31.08], [5.41, 5.29, 45.12], [2.27, 5.29, 45.11], [3.84, 0.58, 42.56], [3.84, 3.72, 42.7], [5.41, 5.29, 40.24], [2.27, 5.29, 40.24], [3.82, 0.58, 37.87], [3.83, 3.72, 37.94], [5.43, 5.32, 35.53], [2.36, 5.37, 35.33], [3.26, 6.17, 31.5], [3.94, 3.58, 33.28], [2.27, 2.15, 45.12], [5.41, 2.15, 45.11], [0.7, 3.72, 42.56], [0.7, 0.58, 42.7], [2.27, 2.15, 40.24], [5.41, 2.15, 40.24], [0.72, 3.72, 37.88], [0.69, 0.57, 37.83], [2.32, 2.2, 35.44], [5.34, 2.22, 35.55], [0.73, 3.71, 33.01], [0.42, 0.65, 33.47]], "relaxed_positions_A": [[3.84, 3.96, 6.72], [5.58, 0.82, 6.73], [6.07, 3.19, 7.69], [3.36, 0.04, 7.69], [2.44, 2.52, 8.01], [0.7, 5.67, 8.01], [3.85, 5.58, 10.0], [5.58, 2.44, 10.0], [0.07, 6.25, 10.52], [3.08, 3.11, 10.52], [2.45, 0.69, 11.3], [0.69, 3.83, 11.31], [3.82, 3.82, 13.06], [5.6, 0.68, 13.06], [0.0, 3.14, 13.74], [3.14, 0.0, 13.74], [2.46, 2.46, 14.43], [0.68, 5.6, 14.43], [3.82, 5.6, 16.2], [5.6, 2.46, 16.2], [0.0, 0.0, 16.88], [3.14, 3.14, 16.88], [2.46, 0.68, 17.57], [0.68, 3.82, 17.57], [3.82, 3.82, 19.34], [5.6, 0.68, 19.34], [0.0, 3.14, 20.02], [3.14, 0.0, 20.02], [2.46, 2.46, 20.71], [0.68, 5.6, 20.71], [3.82, 5.6, 22.48], [5.6, 2.46, 22.48], [0.0, 0.0, 23.16], [3.14, 3.14, 23.16], [2.46, 0.68, 23.85], [0.68, 3.82, 23.85], [3.86, 3.83, 25.63], [5.61, 0.7, 25.61], [6.19, 3.1, 26.52], [3.17, 0.02, 26.25], [2.5, 2.47, 27.01], [0.7, 5.6, 26.96], [3.6, 5.69, 28.87], [5.97, 2.64, 28.98], [5.88, 0.28, 28.95], [3.66, 3.23, 29.09], [2.56, 2.49, 31.18], [0.56, 5.61, 31.08], [5.38, 5.28, 44.98], [2.25, 5.28, 44.97], [3.81, 0.57, 42.42], [3.81, 3.71, 42.56], [5.39, 5.28, 40.11], [2.25, 5.28, 40.11], [3.8, 0.58, 37.79], [3.79, 3.72, 37.85], [5.4, 5.37, 35.51], [2.34, 5.41, 35.33], [3.25, 6.17, 31.47], [3.96, 3.71, 33.28], [2.24, 2.14, 44.98], [5.39, 2.14, 44.97], [0.67, 3.71, 42.42], [0.68, 0.57, 42.56], [2.25, 2.14, 40.11], [5.39, 2.14, 40.11], [0.69, 3.73, 37.8], [0.69, 0.57, 37.77], [2.3, 2.21, 35.42], [5.3, 2.25, 35.54], [0.74, 3.72, 33.09], [0.4, 0.68, 33.42]], "largest_force_eV_per_A": 0.034}, "notes_on_the_results": {"warnings": ["The joined cell has rearranged, moving an atom of Se in ZnSe₂ by 2.1 Å and an atom of Tm in TmIn₃ by 1.9 Å, and another search could end elsewhere.", "The crystals have begun to react or mix, and the values include that. These atoms have lost at least half of their shortest bonds to their own crystal, and are bonded to the other: 1 Se of ZnSe₂ (from Zn to Tm), 1 Se of ZnSe₂ (from Se to In) and 1 Tm of TmIn₃ (from In to Se)."]}, "run_times": ["structure search with the learned potential PET-MAD and D3 (72 atoms): 198 s on 16 vCPUs (AMD EPYC).", "r²SCAN+rVV10 potentials and edges of a bulk crystal in our DFT code (12 atoms): 4 s on 16 vCPUs (AMD EPYC).", "HSE06 band edges of a bulk crystal in our DFT code (12 atoms): 35 s on 16 vCPUs (Intel Xeon).", "r²SCAN+rVV10 relaxation of a slab in our DFT code, 5 runs (24 to 72 atoms): 56 to 694 s each on 16 vCPUs (AMD EPYC, Intel Xeon).", "r²SCAN+rVV10 single point of a slab in our DFT code, 5 runs (24 to 72 atoms): 63 to 573 s each on 16 vCPUs (AMD EPYC, Intel Xeon)."]}